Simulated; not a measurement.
{"material": "P4/nmm LaCuOS(001) on I4/mmm Ca₄P₂O(001)", "family": "junctions of semiconductors and insulators", "design": {"substrate": "Ca4P2O", "film": "LaCuOS", "fit": 1}, "method": "One abrupt interface between two stoichiometric slabs in vacuum, at 0 K, with the film strained to the substrate. Indices are on the axes of each space group's standard setting. Each crystal was relaxed beforehand in r²SCAN+rVV10 in VASP. The learned potential PET-MAD ranked its faces and endings, and with D3 chose the arrangement, and but for magnetic metals and some other magnets set the film's thinning and inner displacements and each slab's far face, which DFT holds as they are. r²SCAN+rVV10 in our DFT code (PAW, 480 eV, dipole correction) relaxed up to 6 Å on each side of the interface, and the same atoms of each slab alone, for up to three pairs of endings. The values are those of the pair with the highest work of separation less the cost of its two cuts, which is the potential's less what the bare slabs gain in DFT. Band edges are those of the unstrained bulk crystals in HSE06, plus any spin–orbit shift from r²SCAN in VASP, lined up by the atoms' potentials in each slab's middle, and followed to the interface along any field there.", "check_against_measurements": {"summary": "The valence offsets were compared with published measurements on 103 pairs, whatever face was measured, and the conduction offsets on 40, many of them derived from measured gaps. They were 0.91 and 0.93 eV off (root mean square). Half of the valence offsets were within 0.38 eV, but 19 missed by over 1 eV, and the worst by 3.9 eV. Sorted afterwards, those with a face that is said to be made neutral by a partly filled plane, or with a warning of a field, did no better than predicting no change, and those with a gap of over 6 eV were about 1.2 eV off. The work and the dipole are unchecked. About a fifth of the library was added after this comparison: most of its magnets, ordered alloys and semimetals, every crystal of over 24 atoms, and those with Pr, Nd or a noble gas.", "properties": {"valence offset": {"bar": "missed, with a mean error in a change of 0.92 eV, against a bar of 0.35 and 1.76 for predicting no change", "least_change_taken_as_resolved": "0.95 eV"}, "conduction offset": {"bar": "missed, with a mean error in a change of 0.70 eV, against a bar of 0.35 and 1.42 for predicting no change", "least_change_taken_as_resolved": "0.95 eV"}}}, "known_limit": "Our DFT code often warns that a k-mesh, which is shifted off Γ, lacks the crystal's symmetry. For 107 bulk crystals with that warning, the HSE06 gaps were within 0.1 eV of VASP's. Its effect on the slabs is untested.", "warnings": ["Nothing tests how far the two crystals would react in time, or whether this interface could be grown. Other faces, endings or oxygen contents can give very different values."], "caution": "Some of these results are doubtful; see the notes after them.", "substrate": {"formula": "Ca4P2O", "space_group": "I4/mmm", "lattice_lengths_A": [4.483, 4.483, 15.008], "face": "(001)", "cells_in_the_ending": 1, "outer_planes_before_relaxing": "Ca, P at 0.6 Å, Ca₂O at 2.6 Å", "on_the_relaxed_bare_face": "each element's outermost atom lies at a depth of 0.0 Å for Ca, 0.4 Å for P and 2.5 Å for O", "hse06_gap_eV": 2.04, "r2scan_rvv10_gap_without_spin_orbit_coupling_eV": 1.58, "spin_orbit_coupling_included": false, "bare_ionisation_energy_eV": 3.95, "bare_electron_affinity_eV": 1.91}, "film": {"formula": "LaCuOS", "space_group": "P4/nmm", "lattice_lengths_A": [3.965, 3.965, 8.464], "face": "(001)", "cells_in_the_ending": 1, "outer_planes_before_relaxing": "Cu, S at 1.3 Å, La at 3.0 Å (the cut goes through a plane of Cu₂, and leaves it partly filled, with Cu)", "on_the_relaxed_bare_face": "each element's outermost atom lies at a depth of 0.0 Å for Cu, 0.4 Å for S, 2.5 Å for La and 3.7 Å for O", "note": "The lattice lengths are the unstrained crystal's, and the bare levels the strained film's.", "hse06_gap_eV": 2.86, "r2scan_rvv10_gap_without_spin_orbit_coupling_eV": 1.91, "spin_orbit_coupling_included": true, "bare_ionisation_energy_eV": 5.54, "bare_electron_affinity_eV": 2.68}, "fit": "5 cells of LaCuOS(001) on 4 of Ca₄P₂O(001), with [2-10] along [010], in 80.4 Å² and 204 atoms; the film is strained by +1.1% and +1.1% in the plane and −1.3% along its normal", "values": {"valence_offset_eV": -0.61, "conduction_offset_eV": 0.21, "work_of_separation_J_per_m2": 1.77, "shortest_distance_across_A": 2.18, "interface_dipole_eV": 0.98, "alignment": "straddling (type I), with the lower conduction edge in Ca₄P₂O and the higher valence edge in Ca₄P₂O"}, "standard_errors": {}, "definitions": {"valence_offset_eV": "The film's valence edge less the substrate's.", "conduction_offset_eV": "The film's conduction edge less the substrate's.", "work_of_separation_J_per_m2": "The energy to part the interface into two relaxed slabs, with the film still strained.", "shortest_distance_across_A": "The shortest distance between an atom of the substrate and one of the film.", "interface_dipole_eV": "How far joining raises the film's levels against the substrate's, from where a common vacuum level puts them."}, "search": ["the learned potential PET-MAD, with D3's dispersion, relaxed 32 placings, and has a work of separation of 1.90 J/m² for this one", "Ca₄P₂O ends, before relaxing and in one cell of its face, in Ca, P at 0.6 Å, Ca₂O at 2.6 Å", "LaCuOS ends, before relaxing and in one cell of its face, in Cu, S at 1.3 Å, La at 3.0 Å (the cut goes through a plane of Cu₂, and leaves it partly filled, with Cu)"], "other_endings": [], "bonding": "shortest distance across 2.18 Å (Cu–P, the film's atom first); contacts within 1.17 times their covalent radii and 0.7 Å of both atoms' shortest: Cu–P 6.2 per nm² at 2.18–2.30 Å, Cu–Ca 1.2 per nm² at 2.75 Å, S–Ca 7.5 per nm² at 2.78–3.17 Å", "structure": {"cell_A": [[8.966, 0.0, 0.0], [0.0, 8.966, 0.0], [0.0, 0.0, 60.48]], "symbols": "Ca P Ca Ca O P Ca Ca P Ca Ca O P Ca Ca P Ca Ca O P Ca Ca P Ca Ca O P Ca Ca P Ca Ca O P Ca Ca P Ca Ca O P Ca Ca P Ca Ca O P Ca Ca P Ca Ca O P Ca Ca P Ca Ca O P Ca Ca P Ca Ca O P Ca Ca P Ca Ca O P Ca Ca P Ca Ca O P Ca Cu S La O O La S Cu Cu S La O O La S Cu Cu S La O O La S Cu Cu S La O O La S Cu Cu S La O O La S Cu Cu S La O O La S Cu Cu S La O O La S Cu Cu S La O O La S Cu Cu S La O O La S Cu Cu S La O O La S Cu Cu S La O O La S Cu Cu S La O O La S Cu Cu S La O O La S Cu Cu S La O O La S Cu Cu S La O O La S Cu", "substrate_atoms": 84, "positions_from_the_learned_potential_A": [[0.0, 0.01, 7.17], [2.24, 2.24, 7.62], [2.24, 8.96, 9.68], [8.96, 2.24, 9.69], [8.96, 8.96, 9.64], [2.24, 2.24, 11.74], [4.48, 4.48, 12.3], [2.24, 2.24, 14.6], [0.0, 0.0, 15.16], [0.0, 2.24, 17.21], [2.24, 0.0, 17.21], [2.24, 2.24, 17.21], [0.0, 0.0, 19.25], [2.24, 2.24, 19.81], [0.0, 0.0, 22.11], [2.24, 2.24, 22.67], [2.26, 8.93, 24.79], [0.01, 2.19, 24.62], [0.02, 8.94, 24.46], [2.22, 2.2, 26.61], [4.27, 4.52, 27.5], [0.0, 4.49, 7.17], [2.24, 6.72, 7.62], [2.24, 4.48, 9.68], [8.96, 6.72, 9.69], [8.96, 4.48, 9.64], [2.24, 6.72, 11.74], [4.48, 8.97, 12.3], [2.24, 6.72, 14.6], [0.0, 4.48, 15.16], [0.0, 6.72, 17.21], [2.24, 4.48, 17.21], [2.24, 6.72, 17.21], [0.0, 4.48, 19.25], [2.24, 6.72, 19.81], [0.0, 4.48, 22.11], [2.24, 6.72, 22.67], [2.25, 4.47, 24.62], [8.93, 6.73, 24.73], [0.0, 4.46, 24.76], [2.17, 6.55, 26.76], [5.32, 0.28, 27.91], [4.49, 0.01, 7.17], [6.72, 2.24, 7.62], [6.72, 8.96, 9.68], [4.48, 2.24, 9.69], [4.48, 8.96, 9.64], [6.72, 2.24, 11.74], [8.97, 4.48, 12.3], [6.72, 2.24, 14.6], [4.48, 0.0, 15.16], [4.48, 2.24, 17.21], [6.72, 0.0, 17.21], [6.72, 2.24, 17.21], [4.48, 0.0, 19.25], [6.72, 2.24, 19.81], [4.48, 0.0, 22.11], [6.72, 2.24, 22.67], [6.73, 0.03, 24.65], [4.47, 2.23, 24.72], [4.49, 0.0, 24.46], [6.74, 2.36, 26.63], [0.07, 4.08, 27.25], [4.49, 4.49, 7.17], [6.72, 6.72, 7.62], [6.72, 4.48, 9.68], [4.48, 6.72, 9.69], [4.48, 4.48, 9.64], [6.72, 6.72, 11.74], [8.97, 8.97, 12.3], [6.72, 6.72, 14.6], [4.48, 4.48, 15.16], [4.48, 6.72, 17.21], [6.72, 4.48, 17.21], [6.72, 6.72, 17.21], [4.48, 4.48, 19.25], [6.72, 6.72, 19.81], [4.48, 4.48, 22.11], [6.72, 6.72, 22.67], [6.71, 4.51, 24.7], [4.51, 6.76, 24.76], [4.47, 4.51, 24.69], [6.73, 6.93, 26.72], [8.81, 8.83, 27.84], [0.14, 2.51, 53.31], [1.03, 0.71, 52.55], [7.31, 1.62, 50.8], [0.14, 2.52, 49.59], [8.2, 8.8, 49.57], [1.03, 0.73, 48.33], [7.31, 1.62, 46.75], [0.13, 2.52, 45.42], [8.2, 8.8, 45.42], [1.03, 0.73, 44.1], [7.31, 1.62, 42.49], [0.13, 2.52, 41.25], [8.2, 8.79, 41.25], [1.03, 0.73, 40.0], [7.31, 1.62, 38.39], [0.13, 2.52, 37.07], [8.2, 8.8, 37.07], [1.03, 0.73, 35.75], [7.3, 1.64, 34.18], [0.13, 2.52, 32.92], [8.2, 8.79, 32.97], [0.98, 0.73, 31.7], [7.35, 1.25, 29.96], [7.13, 6.25, 28.79], [1.93, 7.89, 53.31], [2.83, 6.09, 52.55], [0.14, 7.0, 50.8], [1.93, 7.9, 49.59], [1.03, 5.21, 49.57], [2.82, 6.11, 48.33], [0.13, 7.0, 46.75], [1.93, 7.9, 45.42], [1.03, 5.21, 45.42], [2.82, 6.11, 44.1], [0.13, 7.0, 42.49], [1.93, 7.9, 41.25], [1.03, 5.21, 41.25], [2.82, 6.11, 40.0], [0.13, 7.0, 38.39], [1.93, 7.9, 37.07], [1.03, 5.21, 37.07], [2.82, 6.11, 35.75], [0.14, 6.99, 34.19], [1.92, 7.9, 32.91], [1.04, 5.21, 32.94], [2.81, 6.1, 31.71], [8.96, 6.97, 30.02], [1.57, 5.76, 28.85], [5.52, 0.71, 53.31], [6.41, 7.89, 52.55], [3.72, 8.8, 50.8], [5.51, 0.73, 49.59], [4.62, 7.0, 49.57], [6.41, 7.9, 48.33], [3.72, 8.79, 46.75], [5.51, 0.73, 45.42], [4.62, 7.0, 45.42], [6.41, 7.9, 44.1], [3.72, 8.8, 42.49], [5.51, 0.73, 41.25], [4.62, 7.0, 41.25], [6.41, 7.9, 40.0], [3.72, 8.79, 38.39], [5.51, 0.73, 37.07], [4.62, 7.0, 37.07], [6.41, 7.9, 35.75], [3.71, 8.81, 34.15], [5.51, 0.73, 32.92], [4.62, 7.0, 32.88], [6.45, 7.9, 31.71], [3.55, 0.1, 30.02], [2.74, 7.89, 28.39], [7.31, 6.09, 53.31], [8.21, 4.3, 52.55], [5.52, 5.21, 50.8], [7.31, 6.1, 49.59], [6.41, 3.42, 49.57], [8.2, 4.31, 48.33], [5.51, 5.21, 46.75], [7.31, 6.11, 45.42], [6.41, 3.42, 45.42], [8.2, 4.31, 44.1], [5.51, 5.21, 42.49], [7.31, 6.11, 41.25], [6.41, 3.41, 41.25], [8.2, 4.31, 40.0], [5.51, 5.21, 38.39], [7.31, 6.11, 37.07], [6.41, 3.42, 37.07], [8.2, 4.31, 35.75], [5.52, 5.21, 34.16], [7.31, 6.09, 32.92], [6.42, 3.41, 32.91], [8.22, 4.32, 31.66], [5.7, 4.84, 29.89], [6.54, 3.03, 28.78], [3.72, 4.3, 53.31], [4.62, 2.51, 52.55], [1.93, 3.42, 50.8], [3.72, 4.31, 49.59], [2.82, 1.62, 49.57], [4.62, 2.52, 48.33], [1.93, 3.42, 46.75], [3.72, 4.31, 45.42], [2.82, 1.62, 45.42], [4.62, 2.52, 44.1], [1.93, 3.42, 42.49], [3.72, 4.31, 41.25], [2.82, 1.62, 41.25], [4.62, 2.52, 40.0], [1.93, 3.42, 38.39], [3.72, 4.31, 37.07], [2.82, 1.62, 37.07], [4.62, 2.52, 35.75], [1.93, 3.41, 34.16], [3.73, 4.32, 32.91], [2.81, 1.64, 32.9], [4.63, 2.53, 31.68], [1.88, 3.73, 29.9], [2.58, 1.81, 28.75]], "relaxed_positions_A": [[0.0, 0.01, 7.17], [2.24, 2.24, 7.62], [2.24, 8.96, 9.68], [8.96, 2.24, 9.69], [8.96, 8.96, 9.64], [2.24, 2.24, 11.74], [4.48, 4.48, 12.3], [2.24, 2.24, 14.6], [0.0, 0.0, 15.16], [0.0, 2.24, 17.21], [2.24, 0.0, 17.21], [2.24, 2.24, 17.21], [0.0, 0.0, 19.25], [2.24, 2.24, 19.81], [0.0, 0.0, 22.11], [2.24, 2.24, 22.67], [2.26, 8.94, 24.79], [0.02, 2.19, 24.62], [0.01, 8.94, 24.48], [2.26, 2.19, 26.62], [4.33, 4.58, 27.42], [0.0, 4.49, 7.17], [2.24, 6.72, 7.62], [2.24, 4.48, 9.68], [8.96, 6.72, 9.69], [8.96, 4.48, 9.64], [2.24, 6.72, 11.74], [4.48, 8.97, 12.3], [2.24, 6.72, 14.6], [0.0, 4.48, 15.16], [0.0, 6.72, 17.21], [2.24, 4.48, 17.21], [2.24, 6.72, 17.21], [0.0, 4.48, 19.25], [2.24, 6.72, 19.81], [0.0, 4.48, 22.11], [2.24, 6.72, 22.67], [2.25, 4.48, 24.62], [8.93, 6.73, 24.72], [0.01, 4.46, 24.79], [2.15, 6.58, 26.78], [5.26, 0.31, 27.88], [4.49, 0.01, 7.17], [6.72, 2.24, 7.62], [6.72, 8.96, 9.68], [4.48, 2.24, 9.69], [4.48, 8.96, 9.64], [6.72, 2.24, 11.74], [8.97, 4.48, 12.3], [6.72, 2.24, 14.6], [4.48, 0.0, 15.16], [4.48, 2.24, 17.21], [6.72, 0.0, 17.21], [6.72, 2.24, 17.21], [4.48, 0.0, 19.25], [6.72, 2.24, 19.81], [4.48, 0.0, 22.11], [6.72, 2.24, 22.67], [6.73, 0.03, 24.65], [4.48, 2.23, 24.7], [4.49, 0.01, 24.46], [6.76, 2.34, 26.63], [0.11, 4.06, 27.24], [4.49, 4.49, 7.17], [6.72, 6.72, 7.62], [6.72, 4.48, 9.68], [4.48, 6.72, 9.69], [4.48, 4.48, 9.64], [6.72, 6.72, 11.74], [8.97, 8.97, 12.3], [6.72, 6.72, 14.6], [4.48, 4.48, 15.16], [4.48, 6.72, 17.21], [6.72, 4.48, 17.21], [6.72, 6.72, 17.21], [4.48, 4.48, 19.25], [6.72, 6.72, 19.81], [4.48, 4.48, 22.11], [6.72, 6.72, 22.67], [6.71, 4.5, 24.71], [4.5, 6.77, 24.74], [4.48, 4.51, 24.75], [6.69, 6.91, 26.73], [8.74, 8.8, 27.81], [0.11, 2.51, 53.35], [1.01, 0.71, 52.59], [7.29, 1.62, 50.84], [0.11, 2.52, 49.62], [8.18, 8.79, 49.6], [1.01, 0.72, 48.37], [7.28, 1.62, 46.79], [0.11, 2.52, 45.46], [8.18, 8.79, 45.46], [1.01, 0.72, 44.14], [7.28, 1.62, 42.53], [0.11, 2.52, 41.29], [8.18, 8.79, 41.29], [1.01, 0.73, 40.04], [7.28, 1.62, 38.43], [0.11, 2.52, 37.11], [8.18, 8.79, 37.11], [1.01, 0.72, 35.79], [7.27, 1.63, 34.19], [0.11, 2.52, 32.92], [8.17, 8.78, 32.97], [0.96, 0.73, 31.69], [7.29, 1.27, 29.98], [7.15, 6.19, 28.79], [1.91, 7.88, 53.35], [2.8, 6.09, 52.59], [0.11, 7.0, 50.84], [1.91, 7.9, 49.62], [1.01, 5.21, 49.6], [2.8, 6.1, 48.37], [0.11, 7.0, 46.79], [1.9, 7.9, 45.46], [1.01, 5.21, 45.46], [2.8, 6.1, 44.14], [0.11, 7.0, 42.53], [1.9, 7.9, 41.29], [1.01, 5.21, 41.29], [2.8, 6.1, 40.04], [0.11, 7.0, 38.43], [1.9, 7.9, 37.11], [1.01, 5.21, 37.11], [2.8, 6.1, 35.79], [0.11, 6.99, 34.2], [1.89, 7.9, 32.92], [1.02, 5.21, 32.95], [2.78, 6.1, 31.7], [8.94, 7.0, 30.05], [1.52, 5.79, 28.84], [5.49, 0.71, 53.35], [6.39, 7.89, 52.59], [3.7, 8.8, 50.84], [5.49, 0.72, 49.62], [4.59, 7.0, 49.6], [6.39, 7.9, 48.37], [3.7, 8.79, 46.79], [5.49, 0.73, 45.46], [4.59, 7.0, 45.46], [6.39, 7.9, 44.14], [3.7, 8.8, 42.53], [5.49, 0.72, 41.29], [4.59, 7.0, 41.29], [6.39, 7.9, 40.04], [3.7, 8.79, 38.43], [5.49, 0.73, 37.11], [4.59, 7.0, 37.11], [6.39, 7.9, 35.79], [3.69, 8.8, 34.16], [5.48, 0.72, 32.93], [4.59, 7.0, 32.89], [6.42, 7.9, 31.7], [3.53, 0.09, 30.05], [2.68, 7.96, 28.38], [7.29, 6.09, 53.35], [8.18, 4.3, 52.59], [5.49, 5.21, 50.84], [7.28, 6.1, 49.62], [6.39, 3.41, 49.6], [8.18, 4.31, 48.37], [5.49, 5.21, 46.79], [7.28, 6.11, 45.46], [6.39, 3.41, 45.46], [8.18, 4.31, 44.14], [5.49, 5.21, 42.53], [7.28, 6.1, 41.29], [6.39, 3.41, 41.29], [8.18, 4.31, 40.04], [5.49, 5.21, 38.43], [7.28, 6.11, 37.11], [6.39, 3.41, 37.11], [8.18, 4.31, 35.79], [5.5, 5.2, 34.17], [7.29, 6.09, 32.94], [6.39, 3.4, 32.93], [8.2, 4.32, 31.65], [5.67, 4.85, 29.89], [6.56, 3.06, 28.78], [3.7, 4.3, 53.35], [4.6, 2.51, 52.59], [1.91, 3.42, 50.84], [3.7, 4.31, 49.62], [2.8, 1.62, 49.6], [4.59, 2.52, 48.37], [1.9, 3.41, 46.79], [3.7, 4.31, 45.46], [2.8, 1.62, 45.46], [4.59, 2.52, 44.14], [1.9, 3.42, 42.53], [3.7, 4.31, 41.29], [2.8, 1.62, 41.29], [4.59, 2.52, 40.04], [1.9, 3.41, 38.43], [3.7, 4.31, 37.11], [2.8, 1.62, 37.11], [4.59, 2.52, 35.79], [1.91, 3.41, 34.17], [3.71, 4.32, 32.92], [2.79, 1.64, 32.91], [4.61, 2.53, 31.67], [1.81, 3.72, 29.9], [2.55, 1.78, 28.77]], "largest_force_eV_per_A": 0.02}, "notes_on_the_results": {"warnings": ["LaCuOS's bare levels, and so the dipole, are those of its partly filled plane, and may be far from a real surface's. So may the line-up, where the crystals hardly bond.", "The joined cell has rearranged, moving an atom of Cu in LaCuOS by 2.8 Å, and another search could end elsewhere.", "The crystals have begun to react or mix, and the values include that. These atoms have lost at least half of their shortest bonds to their own crystal, and are bonded to the other: 1 Ca of Ca₄P₂O (from O to S) and 1 Cu of LaCuOS (from S to P).", "Alone, the slab of LaCuOS has rearranged, moving an atom of Cu by 2.9 Å, much as in the joined cell. Its bare levels are that slab's, and the work is measured against it."]}, "run_times": ["structure search with the learned potential PET-MAD and D3 (204 atoms): 530 s on 16 vCPUs (AMD EPYC).", "r²SCAN+rVV10 potentials and edges of a bulk crystal in our DFT code, 2 runs (7 to 8 atoms): 4 to 5 s each on 16 vCPUs (AMD EPYC).", "HSE06 band edges of a bulk crystal in our DFT code, 2 runs (7 to 8 atoms): 6 to 9 s each on 16 vCPUs (AMD EPYC).", "r²SCAN+rVV10 relaxation of a slab in our DFT code, 3 runs (84 to 204 atoms): 140 to 1,354 s each on 16 vCPUs (Intel Xeon).", "r²SCAN+rVV10 single point of a slab in our DFT code (204 atoms): 560 s on 60 vCPUs (Intel Xeon).", "r²SCAN+rVV10 single point of a slab in our DFT code, 2 runs (84 to 120 atoms): 84 to 195 s each on 16 vCPUs (AMD EPYC)."]}